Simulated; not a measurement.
{"property": "migration barrier, by several methods", "host": "GaAs", "host_structure": "zinc-blende", "defect": "interstitial Cl", "charge": -1, "unpaired_electrons": 0, "definition": "The highest point of the lowest path that was found on which the guest can travel without end in at least one direction, counted from the defect's lowest form (a form is a relaxed local minimum), at a fixed charge and spin. As for diffusion in equilibrium, the path needn't pass through that form, though a guest that starts there has to get out of it first. The guest may take a host atom's site while that atom stays beside it (within 3.3 Å for the lowest form, unless the path has a lower one, and about 4.7 Å on the way, or 0.3 Å more in the larger cell). It leaves out the energy to form the defect, and any trapping at others. That path is r²SCAN's, for travel in all three dimensions. A rough first look in r²SCAN tried the charges +1 and −1. This one was taken as the lowest of those over part of the gap. It needn't be the stable one at a given Fermi level.", "in_every_method": "The structures are r²SCAN's, in fixed supercells on the host's r²SCAN lattice, and the other methods' values are at those. A method shares the doubts of those that it builds on. There is no zero-point, thermal or spin–orbit term, and the two functionals have no added dispersion term. The values are for supercells with no spin polarisation, and a state with opposite moments on two parts of the defect can be lower. A charged cell has a uniform background, and no correction, which would nearly cancel in a barrier.", "check_against_measurements": "The measured barriers were of guests and vacancies, mostly in silicon, all under 2.1 eV, and none of a halogen. RPA+ and CCSD(T) came no nearer than r²SCAN. The search can miss a lower form or path, which no later method would mend, and a measured barrier can include trapping or be along a harder direction.", "methods": [{"method": "r²SCAN", "program": "dft", "how": "Plane-wave PAW DFT, on the host's r²SCAN lattice, with the supercell fixed and all atoms free. Forms were relaxed from many starts and joined by climbing-image elastic bands, in r²SCAN at 420 eV, in 64 sites with 2×2×2 k-points. The search then went on from its low forms and hops in 216 sites with one mean-value k-point. In all it took 92 relaxations and 63 bands in r²SCAN. r²SCAN's barrier is from single points on the deciding structures, at 520 eV with 2×2×2 k-points. Those runs were made earlier, and aren't among the times below.", "known_error": "It missed 20 measured barriers in covalent semiconductors by 0.11 eV on average (at worst 0.75 too low).", "barrier_eV": 0.84}, {"method": "HSE06", "program": "dft", "how": "r²SCAN's value, plus the change from r²SCAN to HSE06 in self-consistent single points, in 64 sites at 520 eV with 2×2×2 k-points.", "known_error": "It missed 20 measured barriers in covalent semiconductors by 0.14 eV on average (at worst 0.76 too low).", "barrier_eV": 0.89}, {"method": "RPA+ on r²SCAN's orbitals", "program": "dft", "how": "r²SCAN's value, plus the change from r²SCAN to exact exchange with random-phase correlation and a local short-range correction, evaluated once on r²SCAN's orbitals. That is for the whole cell of 64 sites at 500 eV, without the cores' correlation, at the one k-point (½, ½, 0).", "known_error": "It missed 19 measured barriers in covalent semiconductors by 0.11 eV on average (at worst 0.78 too low). Another k-point moved its change by up to 0.24 eV in a test with a small gap, and by 0.03 or less in four others.", "barrier_eV": 0.82, "each_run_with_its_scf": ["36.0 minutes on 32 vCPUs, with 25 GiB", "29.0 minutes on 32 vCPUs, with 25 GiB"]}, {"method": "RPA+ on HSE06's orbitals", "program": "dft", "how": "HSE06's value, plus the change from HSE06 to exact exchange with random-phase correlation and a local short-range correction, evaluated once on HSE06's orbitals. That is for the whole cell of 64 sites at 500 eV, without the cores' correlation, at the one k-point (½, ½, 0).", "known_error": "It missed 20 measured barriers in covalent semiconductors by 0.11 eV on average (at worst 0.77 too low). Other k-points moved its change by up to 0.05 eV in five hops in Si and Ge.", "barrier_eV": 0.84, "each_run_with_its_scf": ["41.1 minutes on 32 vCPUs, with 32 GiB", "41.3 minutes on 32 vCPUs, with 32 GiB"]}, {"method": "CCSD(T) embedded in RPA+", "program": "dft", "how": "The value in RPA+ on HSE06's orbitals, plus the change when coupled cluster with singles, doubles and perturbative triples replaces it for a region around the defect, in the same cell and at the same k-point. It keeps about 8 to 11 virtual natural orbitals for each occupied one, with an MP2 correction for more. The rest of the crystal stays in RPA+.", "known_error": "It missed 20 measured barriers in covalent semiconductors by 0.11 eV on average (at worst 0.73 too low). A larger region or more virtual orbitals moved it by up to 0.03 eV in five simple closed-shell hops.", "why_null": "It wasn't run, since a region of whole shells, with all the nearest neighbours of the atoms that change, would have over about 48 occupied orbitals, the limit that was set for these machines' memory.", "barrier_eV": null}], "structures": {"about": "r²SCAN's places in the smaller cell, in Å, of the atoms near the change, at the minimum and then at the saddle, where like atoms are paired by nearness. The saddle needn't lie beside the minimum, so the arrows needn't show a single hop, and an atom's periodic image may be nearer to the guest than the place that is shown.", "unit_cell_ang": [[5.667, 0.0, 0.0], [0.0, 5.667, 0.0], [0.0, 0.0, 5.667]], "supercell_ang": [[0.0, -11.334, 0.0], [-11.334, 0.0, 0.0], [0.0, 0.0, -11.334]], "atoms": ["Cl 0.00 0.00 0.00 → -0.14 0.52 0.13", "Ga -1.43 1.43 1.43 → -1.70 1.02 1.69", "As 0.00 2.97 0.00 → 0.40 3.36 -0.40", "Ga 1.42 4.30 1.42 → 1.46 4.31 1.44", "Ga -1.42 4.30 -1.43 → -1.44 4.31 -1.46", "As -2.86 2.85 2.85 → -2.80 2.86 2.80", "Ga 1.43 1.43 -1.43 → 1.53 1.52 -1.53", "As -2.97 0.00 0.00 → -3.07 -0.14 0.02", "As 0.00 -0.01 2.97 → -0.02 -0.14 3.07", "Ga 1.43 -1.44 1.43 → 1.40 -1.39 1.42", "Ga -1.43 -1.44 -1.44 → -1.42 -1.39 -1.40", "As 2.97 -0.01 0.00 → 2.89 0.00 -0.04", "As 0.00 0.00 -2.97 → 0.04 0.00 -2.89", "As 0.00 -2.97 0.00 → 0.00 -2.86 0.00"]}, "run_times": ["r²SCAN single point, in the DFT code, 2 runs (65 atoms): 27 to 29 s each on 16 vCPUs (AMD EPYC).", "HSE06 single point, in the DFT code, 2 runs (65 atoms): 181 to 345 s each on 16 vCPUs (AMD EPYC).", "RPA+ single point on r²SCAN's orbitals, in the DFT code, 2 runs (65 atoms): 1,740 to 2,161 s each on 32 vCPUs (AMD EPYC).", "RPA+ single point on HSE06's orbitals, in the DFT code, 2 runs (65 atoms): 2,466 to 2,477 s each on 32 vCPUs (AMD EPYC)."]}